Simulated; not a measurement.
{"film": "amorphous In–Ga–Zn oxide (In:Ga:Zn = 2:3:1)", "defect": "an oxygen vacancy", "series": "Oxygen vacancies in amorphous In–Ga–Zn oxide (In:Ga:Zn = 2:3:1), from site to site", "method": "Plane-wave PAW DFT in our DFT code, at the one k-point (¼, ¼, ¼) and at the film's own fixed lattice. r²SCAN found the structures, with the middle of a smooth cutoff at 330 eV in the searches and then at 540 eV. HSE06, DD-PBE0 and HISS are single points at those structures, at 510 eV. DD-PBE0 has 1/ε∞ = 0.282 of exact exchange, by the film's calculated ε∞, and HISS is a double range-separated hybrid. An even number of electrons was relaxed without spin, and then tested for a lower magnetic state in r²SCAN, but in the hybrids only at saddles with a narrow gap. \"HSE06, relaxed\" is no single point, but has each structure converged again in HSE06. At each charge DFT relaxed starting structures about the site, and for a full shell that stayed there a learned potential proposed more. The lowest form at the site was taken, which needn't be the lowest in the cell. Where hops were searched, it then settled, step by step, into any lower minimum that it reaches with its electrons kept, either over less than 0.2 eV or, if that minimum is no hop away, by a way no higher than its lowest hop. Values are for the settled form unless they say otherwise. A vacancy lies at that O site of the perfect film which is left over when all O are matched to those by the least movement, so it can move while trapped electrons stay on some of the same metals. An ionised one often settles at another site, and its main level then includes that move. Annealing, which wasn't done, would let an ionised one find lower sites and the glass close up further about it, and so raise its levels. A hop moves an O or H by over 1.5 Å to another site, or changes what an H is bonded to. It keeps any trapped electrons at every minimum and saddle on its way, and in r²SCAN has a barrier back of at least 0.15 eV. Its barrier is r²SCAN's highest saddle over the start, with no zero-point energy or correction for images. Where it has several, those within 0.1 eV of that one were tested too, and some lower ones, as where its prefactor is large. Its rate adds the waiting time over any of them that lengthens the wait by a quarter or more in some method. An untested one may still be the slowest. A rate is along that one way, and counts no time in any minimum but the start. A hop's end may fall further. A single hop may be undone, so these aren't the activation energies of diffusion. Climbing-image nudged elastic bands (NEBs) ran towards the likeliest neighbouring minima. A saddle was sought at each hump, and any that converged was relaxed down both sides, until saddles, or NEBs with no hump, joined the two ends, or a few rounds had run. The lowest hops found are given, with each sort of end in turn. Rates are from harmonic transition-state theory with quantum modes and no thermal expansion, times Skodje and Truhlar's tunnelling factor for a parabolic barrier. A prefactor is one saddle's rate divided by exp(−barrier/kT), so it includes the zero-point energy, which the barrier leaves out. Every method's rate has r²SCAN's prefactor, in which any other mode within 15 cm⁻¹ of zero counts as 15. The modes are the whole cell's, at the lower cutoff. Structures and charges are r²SCAN's. In, Ga and Zn count as bonded to O within 2.65, 2.35 and 2.5 Å, and to H within 2.45, 2.2 and 2.25. A bond to O is broken or made if it passes that by 0.15 Å on both sides. Coordinates are in Å from the O, the vacant site, the H or the middle of two H.", "film's_making": "The film is modelled by 8 cubic, periodic and stoichiometric cells of 174 atoms, with no surface and no hydrogen of their own. A learned potential cooled each from a melt, at 10 K/ps from 1,900 to 700 K, at no pressure. r²SCAN relaxed the cells to zero pressure, though a cube keeps a shear stress of about 1 GPa, and aged them: it put a vacancy (neutral, and +2) or a proton at each O, or a hydride beside each metal atom, relaxed, undid that and relaxed again, and kept any form that was over 0.04 eV lower with no O–O or metal–metal bond. A wider search can still find lower ones. A sputtered or ALD film isn't made so, and its structure may differ.", "known_errors": "At 34 sites r²SCAN's search was repeated with twice the effort and another seed. Of their 50 lowest barriers, 37 stayed within 0.05 eV. The rest moved by a median of 24%, and three several-fold, mostly as the defect began in another form. At the full cutoff and with opposite finite differences, 12 hops' r²SCAN prefactors moved by 0.08 of a decade (root mean square; 20%), but the harmonic approximation itself wasn't tested. Converged again in cells eight times as large, in r²SCAN at the lower cutoff, 61 barriers moved by 0.10 eV (root mean square; 12% of their mean), and most where the defect rearranges the film widely. Nine more had saddles whose filled level lay over r²SCAN's conduction edge or within 0.3 eV of it, and at least four of those ionised. Even with their electrons kept at the defect, the nine fell by 25% on average (17% in HSE06 at those structures), and two by over 75%. At the same structures, 31 r²SCAN barriers differed in VASP by 0.05 eV (root mean square; 6%). Against the RPA at the same structures, 36 barriers of defects with H were on average 12% lower in r²SCAN, and 7 to 8% in HSE06 and DD-PBE0, while HISS's scattered by 12%. For 24 of bare vacancies, the root mean square difference was 5% in HSE06 and DD-PBE0, 10% in r²SCAN and 14% in HISS. ", "lab_check": "We found no measured barrier or rate that is known to be this defect's, so these values are unchecked. Models of films' anneals and transistors' drift that were built on like calculations have missed their tests against measurements.", "cell": {"atoms": "In24 Ga36 Zn12 O102", "side_Å": 13.04, "film's_density_g/cm³": 5.81}, "site": "cell 4, site 163 (In2GaZn), an O that was chosen at random, apart from its cell's others", "charges": [{"charge": "+2", "start": {"vacant_O_site_in_the_perfect_film": {"its_metals_(and_how_many_O_each_has)": "Ga at 1.89 Å (4 O), In at 2.03 Å (5 O), Zn at 2.07 Å (5 O), In at 2.24 Å (5 O)", "Bader_charge_e": -1.3, "electron's_potential_energy_over_the_mean_at_O_eV": -0.21}}, "search": "11 relaxations at neighbouring places, 22 NEBs and 21 saddles", "hops": [{"hop": "the vacancy moves", "saddles_on_the_way": 2, "film's_change": {"furthest_move": "O by 2.03 Å", "move_over_0.5_Å": "10 O, 1 Zn, 1 In and 2 Ga", "bonds_broken": "2 In–O, 2 Ga–O and 1 Zn–O", "bonds_made": "4 In–O, 3 Ga–O and 1 Zn–O"}, "saddle": {"its_unstable_mode_moves_most": "O", "moving_O's_metals": "Ga at 1.90 Å (5 O), Ga at 1.94 Å (5 O), Zn at 1.96 Å (4 O)", "atoms_within_3.5_Å_of_the_moving_O_xyz": "O 0.00 0.00 0.00; Ga -1.31 -1.34 0.35; Ga -0.89 1.47 0.89; Zn 1.41 -0.21 -1.34; O -2.25 0.20 1.27; O 2.50 1.17 -0.27; O -0.44 -2.68 -0.60; O -0.25 1.12 2.64; O 0.34 2.27 -1.88; In 2.71 -0.28 1.30; O -1.05 -1.97 2.10; O 0.47 2.98 0.93; Ga 1.50 2.74 -0.60; O 0.77 -0.52 -3.14; Ga -0.09 1.11 -3.23; Ga -0.96 -0.44 3.31; O 2.70 -1.72 -1.37; O -1.93 2.91 0.19", "imaginary_wavenumber_cm⁻¹": 61}, "end": {"metals_about_the_emptied_site": "Ga3"}, "end_over_the_start_eV": {"r²SCAN": -0.6, "HSE06": -0.69, "DD-PBE0": -0.73, "HISS": -0.83, "HSE06, relaxed": -0.7}, "barrier_eV": {"r²SCAN": 0.23, "HSE06": 0.24, "DD-PBE0": 0.24, "HISS": 0.25, "HSE06, relaxed": 0.23}, "barrier's_range_across_methods": {"eV": 0.02, "percent_of_their_mean": 7}, "zero-point_change_eV": 0.0, "other_saddles_that_slow_it": [{"over_r²SCAN's_highest_eV": {"r²SCAN": 0.0, "HSE06": 0.03, "DD-PBE0": 0.04, "HISS": 0.06}, "imaginary_wavenumber_cm⁻¹": 65, "zero-point_change_eV": -0.02, "prefactor_THz": {"100 °C": 8.5, "250 °C": 7.9, "400 °C": 7.7}}], "rates": {"100 °C": {"prefactor_THz": 2.8, "log10_of_the_rate_per_second": {"r²SCAN": 9.2, "HSE06": 9.0, "DD-PBE0": 8.9, "HISS": 8.6, "HSE06, relaxed": 9.1}, "range_in_decades": 0.6}, "250 °C": {"prefactor_THz": 2.9, "log10_of_the_rate_per_second": {"r²SCAN": 10.1, "HSE06": 10.0, "DD-PBE0": 9.9, "HISS": 9.7, "HSE06, relaxed": 10.0}, "range_in_decades": 0.4}, "400 °C": {"prefactor_THz": 2.9, "log10_of_the_rate_per_second": {"r²SCAN": 10.6, "HSE06": 10.5, "DD-PBE0": 10.4, "HISS": 10.3, "HSE06, relaxed": 10.5}, "range_in_decades": 0.3}}, "notes": ["Its rates count the other saddle given too, while the barrier and the prefactor beside them are those of r²SCAN's highest alone. A height over it is from single points at both saddles, as the search left them, with spin tested only at a narrow gap. Relaxed HSE06 takes HSE06's."]}, {"hop": "the vacancy moves", "saddles_on_the_way": 4, "at_the_highest": "a rearrangement on the way", "film's_change": {"furthest_move": "O by 3.09 Å", "move_over_0.5_Å": "9 O, 1 Zn, 1 In and 4 Ga", "bonds_broken": "5 In–O, 4 Ga–O and 2 Zn–O", "bonds_made": "4 In–O, 4 Ga–O and 2 Zn–O"}, "saddle": {"its_unstable_mode_moves_most": "O", "moving_O's_metals": "Ga at 2.04 Å (6 O), In at 2.11 Å (5 O), Ga at 2.29 Å (5 O)", "atoms_within_3.5_Å_of_the_moving_O_xyz": "O 0.00 0.00 0.00; Ga -1.14 1.39 -0.97; In 2.08 -0.31 0.16; Ga -1.52 -0.46 1.65; Ga -1.52 -1.45 -1.16; O -2.47 0.59 0.28; O -1.47 0.03 -2.30; O -1.75 -2.02 0.58; O 0.15 2.86 -0.21; O 2.27 1.16 -1.62; O -0.16 -0.82 2.92; O 2.22 -1.53 1.85; In 1.17 2.62 1.67; O 2.72 1.22 1.49; O -0.55 -2.76 -1.95; O -0.08 2.13 -2.74; Ga 1.29 2.75 -1.74", "imaginary_wavenumber_cm⁻¹": 104}, "end": {"metals_about_the_emptied_site": "InGa2"}, "end_over_the_start_eV": {"r²SCAN": 0.16, "HSE06": 0.06, "DD-PBE0": 0.05, "HISS": 0.05, "HSE06, relaxed": 0.06}, "barrier_eV": {"r²SCAN": 0.51, "HSE06": 0.55, "DD-PBE0": 0.59, "HISS": 0.77, "HSE06, relaxed": 0.55}, "barrier's_range_across_methods": {"eV": 0.27, "percent_of_their_mean": 45}, "zero-point_change_eV": -0.04, "other_saddles_that_slow_it": [{"over_r²SCAN's_highest_eV": {"r²SCAN": -0.07, "HSE06": -0.16, "DD-PBE0": -0.19, "HISS": -0.3}, "imaginary_wavenumber_cm⁻¹": 102, "zero-point_change_eV": -0.01, "prefactor_THz": {"100 °C": 5.8, "250 °C": 5.7, "400 °C": 5.6}}], "rates": {"100 °C": {"prefactor_THz": 8.6, "log10_of_the_rate_per_second": {"r²SCAN": 6.0, "HSE06": 5.5, "DD-PBE0": 4.9, "HISS": 2.5, "HSE06, relaxed": 5.5}, "range_in_decades": 3.5}, "250 °C": {"prefactor_THz": 6.8, "log10_of_the_rate_per_second": {"r²SCAN": 7.8, "HSE06": 7.5, "DD-PBE0": 7.1, "HISS": 5.4, "HSE06, relaxed": 7.5}, "range_in_decades": 2.4}, "400 °C": {"prefactor_THz": 6.1, "log10_of_the_rate_per_second": {"r²SCAN": 8.9, "HSE06": 8.6, "DD-PBE0": 8.3, "HISS": 7.0, "HSE06, relaxed": 8.7}, "range_in_decades": 1.9}}, "notes": ["Its rates count the other saddle given too, while the barrier and the prefactor beside them are those of r²SCAN's highest alone. A height over it is from single points at both saddles, as the search left them, with spin tested only at a narrow gap. Relaxed HSE06 takes HSE06's."]}, {"hop": "the vacancy moves", "saddles_on_the_way": 3, "at_the_highest": "a rearrangement on the way", "film's_change": {"furthest_move": "O by 1.69 Å", "move_over_0.5_Å": "10 O, 3 Ga, 2 Zn and 1 In", "bonds_broken": "4 In–O, 3 Ga–O and 2 Zn–O", "bonds_made": "4 In–O, 3 Ga–O and 2 Zn–O"}, "saddle": {"its_unstable_mode_moves_most": "Ga", "moving_O's_metals": "Zn at 1.95 Å (5 O), In at 2.12 Å (5 O), In at 2.30 Å (5 O)", "atoms_within_3.5_Å_of_the_moving_O_xyz": "O 0.00 0.00 0.00; Zn -1.28 1.43 -0.36; In -0.86 -1.93 0.10; In 0.26 0.86 2.12; Ga 1.41 0.18 -1.98; O 0.73 -1.97 1.55; O -0.01 2.62 0.86; O 0.72 1.87 -2.17; O 2.30 1.00 1.58; O -1.79 0.91 -2.21; O 2.53 -1.03 -1.21; In 2.62 -1.16 0.95; O -2.89 -1.46 0.40; O 0.35 -0.77 -3.27; O -3.05 1.45 0.73; O -1.93 -2.10 -1.98", "imaginary_wavenumber_cm⁻¹": 131}, "end": {"metals_about_the_emptied_site": "In2GaZn"}, "end_over_the_start_eV": {"r²SCAN": 0.14, "HSE06": 0.19, "DD-PBE0": 0.22, "HISS": 0.36, "HSE06, relaxed": 0.17}, "barrier_eV": {"r²SCAN": 0.56, "HSE06": 0.6, "DD-PBE0": 0.62, "HISS": 0.68, "HSE06, relaxed": 0.6}, "barrier's_range_across_methods": {"eV": 0.13, "percent_of_their_mean": 21}, "zero-point_change_eV": -0.04, "rates": {"100 °C": {"prefactor_THz": 80.0, "log10_of_the_rate_per_second": {"r²SCAN": 6.4, "HSE06": 5.8, "DD-PBE0": 5.6, "HISS": 4.7, "HSE06, relaxed": 5.8}, "range_in_decades": 1.7}, "250 °C": {"prefactor_THz": 74.0, "log10_of_the_rate_per_second": {"r²SCAN": 8.5, "HSE06": 8.1, "DD-PBE0": 7.9, "HISS": 7.3, "HSE06, relaxed": 8.1}, "range_in_decades": 1.2}, "400 °C": {"prefactor_THz": 72.0, "log10_of_the_rate_per_second": {"r²SCAN": 9.7, "HSE06": 9.4, "DD-PBE0": 9.2, "HISS": 8.7, "HSE06, relaxed": 9.3}, "range_in_decades": 1.0}}}]}, {"charge": "0", "start": {"vacant_O_site_in_the_perfect_film": {"its_metals_(and_how_many_O_each_has)": "Ga at 1.89 Å (4 O), In at 2.03 Å (5 O), Zn at 2.07 Å (5 O), In at 2.24 Å (5 O)", "Bader_charge_e": -1.3, "electron's_potential_energy_over_the_mean_at_O_eV": -0.21}, "trapped_electrons": {"of_the_highest_filled_level": "In with 3 O has 24% (and gains 0.77 e), Zn with 3 O has 17% (and gains 0.36 e)", "closest_of_those_metals": "In–Zn at 2.54 Å, against 3.00 in the perfect film"}}, "search": "12 relaxations at neighbouring places, 17 NEBs and 20 saddles", "ionising": "It can give electrons to the conduction band. In r²SCAN the lowest such way found has its top 0.82 eV over the start. That is only an upper bound, and has no rate, since the band lies well over its true edge at this k-point. That way is lower than any hop that was found at this charge, so in r²SCAN it would probably ionise first.", "hops": [{"hop": "the vacancy moves", "saddles_on_the_way": 2, "film's_change": {"furthest_move": "O by 2.77 Å", "move_over_0.5_Å": "4 O, 1 Zn and 1 Ga", "bonds_broken": "1 In–O, 2 Ga–O and 1 Zn–O", "bonds_made": "2 In–O, 1 Ga–O and 3 Zn–O"}, "saddle": {"its_unstable_mode_moves_most": "O", "moving_O's_metals": "Zn at 1.89 Å (5 O), In at 2.12 Å (5 O), In at 2.13 Å (5 O)", "atoms_within_3.5_Å_of_the_moving_O_xyz": "O 0.00 0.00 0.00; Zn -1.12 1.38 -0.65; In 0.45 0.85 1.89; In -0.55 -2.03 -0.32; Ga 1.25 -0.32 -2.12; O 1.02 -2.10 1.20; O 0.24 2.64 0.59; O 2.52 0.90 1.25; O -1.46 0.74 -2.59; O -2.63 -1.59 -0.05; In 2.84 -1.20 0.60; O 1.16 1.51 -2.55; O -2.94 1.36 0.22; Zn 2.14 2.71 0.48", "imaginary_wavenumber_cm⁻¹": 159}, "end": {"trapped_electrons": {"of_the_highest_filled_level": "Ga with 3 O has 23% (and gains 0.77 e), In with 5 O has 13% (and gains 0.38 e)", "closest_of_those_metals": "Ga–In at 2.80 Å, against 3.79 in the perfect film"}, "metals_about_the_emptied_site": "In2GaZn"}, "end_over_the_start_eV": {"r²SCAN": 0.77, "HSE06": 0.84, "DD-PBE0": 0.85, "HISS": 0.99, "HSE06, relaxed": 0.82}, "barrier_eV": {"r²SCAN": 1.68, "HSE06": 1.96, "DD-PBE0": 2.08, "HISS": 2.39, "HSE06, relaxed": 1.97}, "barrier's_range_across_methods": {"eV": 0.71, "percent_of_their_mean": 35}, "zero-point_change_eV": -0.08, "rates": {"100 °C": {"prefactor_THz": 180.0, "log10_of_the_rate_per_second": {"DD-PBE0": -13.8, "HISS": -18.0}, "range_in_decades": 4.2}, "250 °C": {"prefactor_THz": 130.0, "log10_of_the_rate_per_second": {"DD-PBE0": -5.9, "HISS": -8.9}, "range_in_decades": 3.0}, "400 °C": {"prefactor_THz": 110.0, "log10_of_the_rate_per_second": {"DD-PBE0": -1.5, "HISS": -3.8}, "range_in_decades": 2.3}}, "notes": ["At the saddle, in r²SCAN, HSE06 and relaxed HSE06, the highest filled level lies over the conduction edge or within 0.3 eV of it, so in a larger cell the band may take its electrons."]}]}], "note_on_the_runs": "A run of rough relaxations has up to four, with the time of all and the steps of the longest.", "run_times": ["rough r²SCAN relaxations of a search, in our DFT code, 6 runs (173 atoms): 466 to 1,774 s each on 4 vCPUs (AMD EPYC, Intel Xeon).", "rough r²SCAN bands, with their saddles and descents, in our DFT code, 37 runs (173 atoms): 136 to 3,758 s each on 8 vCPUs (AMD EPYC, Intel Xeon).", "rough r²SCAN bands, with their saddles and descents, in our DFT code, 2 runs (173 atoms): 269 to 1,639 s each on 4 vCPUs (AMD EPYC, Intel Xeon).", "r²SCAN saddle search and single point, in our DFT code, 5 runs (173 atoms): 267 to 871 s each on 8 vCPUs (AMD EPYC, Intel Xeon).", "single points in HSE06, DD-PBE0, HISS, with the search for lower states, in our DFT code, 8 runs (173 atoms): 42 to 108 s each on one H100.", "HSE06 saddle search and single point, in our DFT code, 4 runs (173 atoms): 31 to 43 s each on one H100.", "r²SCAN relaxation and single point, in our DFT code, 4 runs (173 atoms): 573 to 832 s each on 8 vCPUs (Intel Xeon).", "HSE06 relaxation and single point, in our DFT code, 4 runs (173 atoms): 23 to 31 s each on one H100.", "the whole cell's rough r²SCAN force constants, by finite differences, in our DFT code, 8 runs (173 atoms): 199 to 293 s each on one H100.", "single points in r²SCAN, HSE06, DD-PBE0, HISS, with the search for lower states, in our DFT code, 4 runs (173 atoms): 41 to 45 s each on one H100."]}